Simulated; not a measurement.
{"property": "local vibrational modes of a defect", "host": "diamond", "formula": "C", "defect": "Al on a site of C paired with O on a site of C", "symbol": "Al_C–O_C", "charge": "-2", "space_group_of_the_host": "Fd-3m", "series": ["Local modes of O on a site of C paired with another defect, in diamond", "Local modes of Al_C–O_C in diamond, by charge", "Local modes of Al_C–O_C(-2) across hosts"], "method": "Every value is calculated by DFT, and not measured, in the plane-wave PAW program VASP 6.6.1, and is in the meta-GGA r²SCAN unless it's under another method's name. The cell has 96 sites, on the lattice of r²SCAN in our DFT code, with one mean-value k-point, a cutoff of 500 eV and the PAW files Al, C_GW_new and O_GW_new. Its charge has a uniform background, and its forces no correction for that. Each run began with a rough one in PBEsol, from neutral atoms, whose mismatch in charge can set off a BRMIX warning there. The form and spin that it starts from were the lowest at this charge in HSE06, in a search of many sites, shapes and spins in our DFT code, on an earlier build, in which this charge is stable for some Fermi levels. That leaves out states whose carrier spreads into the host's bands. Such a search misses a lower form in about 4% of cases. r²SCAN relaxed that start, and moved the light atom (O#1) by ±0.02 Å along three axes. The other force constants began as the perfect supercell's in r²SCAN, with guessed springs for new bonds. Those that a local mode needs were then calculated, by further moves along it, until at least 95% of it lay along calculated moves. That analysis is by our own code. To compare methods, the screened hybrid HSE06 and the GGAs PBEsol and RPBE were each set to relax the defect in that cell, and to move it there along the highest of those modes, up to three (only the highest of a degenerate set), allowing for a small change in their shape. All keep that one lattice. Each method's own would change its values. There is no dispersion term, spin–orbit coupling, temperature or zero-point expansion of the lattice.", "lab_check": "For modes of heavier atoms, r²SCAN passed a check against 45 measured lines in semiconductors, with none in an oxide. It found no mode for one. Its harmonic values of the rest were 2.0% off on average and 9% at worst, and its changes between defects in one host were 8% off, with the right sign in 269 of the 270 that were over 3%. HSE06 was about 2% off, and PBEsol and RPBE 3 to 4% too low. Over both H and heavier atoms, 45 isotope shifts were 4.6% off. Most of the measured lines were read in abstracts, reviews and tables, and no mode in a gap of the host's bands was among them.", "known_error": "In 95 defects in oxides, nitrides and other crystals with wide gaps, a cell of about twice this size changed local modes by 0.5% on average and 2.6% at most, but for one that relaxed otherwise. A 2×2×2 k-mesh changed those of about 120 defects by 0.2% on average and 3% at most. Harder PAW files at 950 eV changed 115 defects' modes by 0.5% on average and 7% at most. Moving every atom changed three defects' by at most 0.2%. A mode near a band's edge can count as local in one cell and not in another, and one can be missed if it's weakly localised, above all in a gap, or if it lies mostly on a displaced neighbour. Under 1,000 cm⁻¹ HSE06's values, which come from its forces, are now and then rough. ", "definitions": "A local mode here lies outside the perfect crystal's phonon bands (over 1% above their top, or in a gap and 2.5% clear of them), and has at least 30% of its kinetic energy on the light atoms and their neighbours. The defect's other atoms may have modes of their own, which are given apart, and only where they were calculated and lie over 2% above the bands. The point group is that of the atoms within about 3 Å of the defect, to 0.05 Å. Modes that it makes degenerate are given as one, at their mean, since the cell's shape and its k-points can split them, and can lower the point group too. Wavenumbers are harmonic unless they're called anharmonic, and are for each element's commonest isotope. Whether a mode shows in infrared absorption or Raman scattering isn't calculated. A light atom's force constants and own wavenumbers are with every other atom held, along its three principal axes, and aren't lines of a spectrum. Its quartiles are those of the wavenumbers among which its kinetic energy along that axis is shared once all atoms move. Inside the host's bands these are rough, since they rest mostly on the perfect crystal's force constants, and are no sharp lines. A small v is a vacancy.", "structure_in_r²SCAN": {"shape": "One Al lies 0.42 Å from a 4-fold site of C, with 1 O at 1.63 Å and 4 C at 1.80 to 2.20 Å. One O lies 0.64 Å from a 4-fold site of C, with 1 C at 1.29 Å and 1 Al at 1.63 Å. Those two atoms are 1.63 Å apart.", "point_group": "C1", "atoms_Å": {"O#1": "0.000 0.000 0.000", "C#2": "0.550 0.842 0.801", "Al#3": "-1.326 0.341 -0.892", "C#4": "0.458 -1.285 -1.329"}, "largest_force_left_eV/Å": 0.008}, "electrons_in_r²SCAN": {"net_spin_μB": 1, "moments_in_the_atoms'_spheres_μB": {"O#1": 0.11, "C#4": 0.45}, "least_gap_within_one_spin_at_the_k_point_eV": 1.65, "energies_of_other_net_spins_above_it_unrelaxed_eV": {"3 μB": 3.17}}, "top_of_the_host's_phonon_bands_in_r²SCAN": "1349 cm⁻¹, from the force constants of a perfect cell of 216 sites.", "local_modes": [{"r²SCAN_wavenumber_cm⁻¹": 1549, "degeneracy": 1, "lies": "15% above the host's phonon bands", "motion": "It mainly stretches C#2–O#1.", "shares_of_its_kinetic_energy": {"C#2": 0.48, "O#1": 0.47}, "moves_for_a_longest_of_1": {"O#1": "-0.53 -0.41 -0.54", "C#2": "0.50 0.60 0.62", "Al#3": "0.09 -0.03 0.06"}, "changes_of_bonds_with_those_moves": {"O#1–C#2": 1.82, "O#1–Al#3": -0.75}, "direction_of_O#1's_move": "7° from a ⟨111⟩ direction", "isotopes_in_r²SCAN": [{"change": "¹⁸O in place of ¹⁶O at O#1", "wavenumber_cm⁻¹": 1509, "shift_cm⁻¹": -39.5}, {"change": "¹³C in place of ¹²C at C#2", "wavenumber_cm⁻¹": 1521, "shift_cm⁻¹": -27.8}], "by_method_cm⁻¹": {"r²SCAN": 1549, "HSE06": 1575, "PBEsol": 1511, "RPBE": 1514}, "methods'_range_as_%_of_their_mean": 4.2}], "light_atoms_in_r²SCAN": [{"atom": "O#1", "neighbours_Å": {"C#2": 1.285, "Al#3": 1.634}, "angle_between_them_°": 123, "principal_axes": [{"axis": "-0.68 -0.41 -0.61", "force_constant_eV/Å²": 85.2, "own_wavenumber_cm⁻¹": 1203, "quartiles_cm⁻¹": [620, 1210, 1550]}, {"axis": "0.49 -0.87 0.04", "force_constant_eV/Å²": 25.1, "own_wavenumber_cm⁻¹": 653, "quartiles_cm⁻¹": [360, 500, 850]}, {"axis": "-0.55 -0.27 0.79", "force_constant_eV/Å²": 9.59, "own_wavenumber_cm⁻¹": 404, "quartiles_cm⁻¹": [240, 240, 360]}]}], "bonds_by_method_Å": {"O#1–C#2": {"r²SCAN": 1.285, "HSE06": 1.284, "PBEsol": 1.294, "RPBE": 1.295}}, "host_crystal": {"primitive_cell_Å": ["0.0000 1.7799 -1.7799", "-1.7799 -1.7799 0.0000", "0.0000 1.7799 1.7799"], "supercell_matrices": {"96 sites": [[2, 4, 4], [0, 4, 1], [-2, 0, 3]]}}, "run_times": ["r²SCAN relaxation, force constants and local modes, in VASP, in the small cell (96 atoms): 1,791 s on 16 vCPUs (AMD EPYC).", "HSE06 relaxation and displacements, in VASP, in the small cell (96 atoms): 1,726 s on 32 vCPUs (AMD EPYC).", "PBEsol relaxation and displacements, in VASP, in the small cell (96 atoms): 666 s on 16 vCPUs (Intel Xeon).", "RPBE relaxation and displacements, in VASP, in the small cell (96 atoms): 823 s on 16 vCPUs (AMD EPYC).", "r²SCAN single point at another spin, in VASP, in the small cell (96 atoms): 115 s on 16 vCPUs (Intel Xeon)."]}